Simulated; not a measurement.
{"material": "F-43m BP(110) on F-43m DyNiSb(110)", "family": "junctions of semiconductors and insulators", "design": {"substrate": "DyNiSb", "film": "BP", "fit": 1}, "method": "One abrupt interface between two stoichiometric slabs in vacuum, at 0 K, with the film strained to the substrate. Indices are on the axes of each space group's standard setting. Each crystal was relaxed beforehand in r²SCAN+rVV10 in VASP. The learned potential PET-MAD ranked its faces and endings, and with D3 chose the arrangement, and but for magnetic metals and some other magnets set the film's thinning and inner displacements and each slab's far face, which DFT holds as they are. r²SCAN+rVV10 in our DFT code (PAW, 480 eV, dipole correction) relaxed up to 6 Å on each side of the interface, and the same atoms of each slab alone, for up to three pairs of endings. The values are those of the pair with the highest work of separation less the cost of its two cuts, which is the potential's less what the bare slabs gain in DFT. Band edges are those of the unstrained bulk crystals in HSE06, plus any spin–orbit shift from r²SCAN in VASP, lined up by the atoms' potentials in each slab's middle, and followed to the interface along any field there.", "check_against_measurements": {"summary": "The valence offsets were compared with published measurements on 103 pairs, whatever face was measured, and the conduction offsets on 40, many of them derived from measured gaps. They were 0.91 and 0.93 eV off (root mean square). Half of the valence offsets were within 0.38 eV, but 19 missed by over 1 eV, and the worst by 3.9 eV. Sorted afterwards, those with a face that is said to be made neutral by a partly filled plane, or with a warning of a field, did no better than predicting no change, and those with a gap of over 6 eV were about 1.2 eV off. The work and the dipole are unchecked. About a fifth of the library was added after this comparison: most of its magnets, ordered alloys and semimetals, every crystal of over 24 atoms, and those with Pr, Nd or a noble gas.", "properties": {"valence offset": {"bar": "missed, with a mean error in a change of 0.92 eV, against a bar of 0.35 and 1.76 for predicting no change", "least_change_taken_as_resolved": "0.95 eV"}, "conduction offset": {"bar": "missed, with a mean error in a change of 0.70 eV, against a bar of 0.35 and 1.42 for predicting no change", "least_change_taken_as_resolved": "0.95 eV"}}}, "known_limit": "Where our DFT code holds a lanthanide's 4f shell in the core, it uses pslibrary's PAW files with an added f projector. That projector was set by agreement with VASP, so a repeat in VASP isn't wholly independent. Our DFT code often warns that a k-mesh, which is shifted off Γ, lacks the crystal's symmetry. For 107 bulk crystals with that warning, the HSE06 gaps were within 0.1 eV of VASP's. Its effect on the slabs is untested.", "warnings": ["The 4f electrons of Dy are held in the core, as for a trivalent atom, by pslibrary's PAW files with an added f projector that was set by agreement with VASP.", "Nothing tests how far the two crystals would react in time, or whether this interface could be grown. Other faces, endings or oxygen contents can give very different values."], "substrate": {"formula": "DyNiSb", "space_group": "F-43m", "lattice_lengths_A": [6.294, 6.294, 6.294], "face": "(110)", "cells_in_the_ending": 1, "outer_planes_before_relaxing": "DyNiSb, DyNiSb at 2.2 Å", "on_the_relaxed_bare_face": "each element's outermost atom lies at a depth of 0.0 Å for Sb, 0.1 Å for Dy and 0.3 Å for Ni", "hse06_gap_eV": 0.43, "r2scan_rvv10_gap_without_spin_orbit_coupling_eV": 0.41, "spin_orbit_coupling_included": true, "bare_ionisation_energy_eV": 3.87, "bare_electron_affinity_eV": 3.44}, "film": {"formula": "BP", "space_group": "F-43m", "lattice_lengths_A": [4.527, 4.527, 4.527], "face": "(110)", "cells_in_the_ending": 1, "outer_planes_before_relaxing": "BP, BP at 1.6 Å", "on_the_relaxed_bare_face": "each element's outermost atom lies at a depth of 0.0 Å for P and 0.5 Å for B", "note": "The lattice lengths are the unstrained crystal's, and the bare levels the strained film's.", "hse06_gap_eV": 1.95, "r2scan_rvv10_gap_without_spin_orbit_coupling_eV": 1.38, "spin_orbit_coupling_included": false, "bare_ionisation_energy_eV": 5.95, "bare_electron_affinity_eV": 4.0}, "fit": "2 cells of BP(110) on 1 of DyNiSb(110), with [001] along [1-10], in 28.0 Å² and 86 atoms; the film is strained by −1.7% and −1.7% in the plane and +0.7% along its normal", "values": {"valence_offset_eV": -0.28, "conduction_offset_eV": 1.24, "work_of_separation_J_per_m2": 2.1, "shortest_distance_across_A": 2.16, "interface_dipole_eV": 1.8, "alignment": "straddling (type I), with the lower conduction edge in DyNiSb and the higher valence edge in DyNiSb"}, "standard_errors": {}, "definitions": {"valence_offset_eV": "The film's valence edge less the substrate's.", "conduction_offset_eV": "The film's conduction edge less the substrate's.", "work_of_separation_J_per_m2": "The energy to part the interface into two relaxed slabs, with the film still strained.", "shortest_distance_across_A": "The shortest distance between an atom of the substrate and one of the film.", "interface_dipole_eV": "How far joining raises the film's levels against the substrate's, from where a common vacuum level puts them."}, "search": ["the learned potential PET-MAD, with D3's dispersion, relaxed 32 placings, and has a work of separation of 2.15 J/m² for this one", "DyNiSb ends, before relaxing and in one cell of its face, in DyNiSb, DyNiSb at 2.2 Å", "BP ends, before relaxing and in one cell of its face, in BP, BP at 1.6 Å", "the potential has no spin, and was given Y in place of Dy"], "other_endings": [], "bonding": "shortest distance across 2.16 Å (P–Ni, the film's atom first); contacts within 1.17 times their covalent radii and 0.7 Å of both atoms' shortest: P–Ni 3.6 per nm² at 2.16 Å, B–Ni 3.6 per nm² at 2.33 Å, B–Sb 3.6 per nm² at 2.49 Å, B–Dy 3.6 per nm² at 2.56 Å, P–Dy 7.1 per nm² at 2.79–3.19 Å", "structure": {"cell_A": [[4.45, 0.0, 0.0], [0.0, 6.294, 0.0], [0.0, 0.0, 57.6]], "symbols": "Dy Ni Sb Dy Ni Sb Dy Ni Sb Dy Ni Sb Dy Ni Sb Dy Ni Sb Dy Ni Sb Dy Ni Sb Dy Ni Sb Dy Ni Sb B P B P B P B P B P B P B P B P B P B P B P B P B P B P B P B P B P B P B P B P B P B P B P B P B P B P B P B P", "substrate_atoms": 30, "positions_from_the_learned_potential_A": [[2.22, 3.19, 7.26], [4.45, 1.51, 7.46], [2.23, 0.06, 7.21], [0.0, 6.29, 9.52], [2.22, 4.7, 9.51], [4.45, 3.16, 9.5], [2.23, 3.15, 11.75], [4.45, 1.57, 11.75], [2.23, 0.0, 11.75], [0.0, 0.0, 13.98], [2.23, 4.72, 13.98], [0.0, 3.15, 13.98], [2.23, 3.15, 16.2], [0.0, 1.57, 16.2], [2.23, 0.0, 16.2], [0.0, 0.0, 18.43], [2.23, 4.72, 18.43], [0.0, 3.15, 18.43], [2.23, 3.15, 20.65], [0.0, 1.57, 20.65], [2.23, 0.0, 20.65], [0.01, 6.29, 22.88], [2.23, 4.73, 22.87], [4.45, 3.14, 22.86], [2.21, 3.16, 25.06], [4.44, 1.59, 25.09], [2.24, 0.0, 25.14], [0.06, 0.19, 27.42], [2.25, 4.69, 27.43], [4.44, 3.25, 27.26], [0.82, 3.91, 49.91], [4.33, 2.34, 50.39], [3.3, 2.34, 48.64], [2.19, 3.91, 48.61], [1.07, 3.91, 46.99], [4.4, 2.34, 47.01], [3.3, 2.34, 45.39], [2.18, 3.91, 45.39], [1.08, 3.91, 43.78], [4.4, 2.34, 43.78], [3.3, 2.34, 42.17], [2.18, 3.91, 42.17], [1.08, 3.91, 40.56], [4.4, 2.34, 40.56], [3.3, 2.34, 38.95], [2.18, 3.91, 38.95], [1.08, 3.91, 37.34], [4.4, 2.34, 37.34], [3.3, 2.34, 35.73], [2.18, 3.91, 35.73], [1.08, 3.91, 34.12], [4.4, 2.34, 34.12], [3.29, 2.33, 32.52], [2.18, 3.91, 32.52], [1.03, 3.9, 30.93], [4.4, 2.32, 30.92], [3.32, 2.35, 29.33], [2.22, 3.91, 29.44], [0.82, 0.76, 49.91], [4.33, 5.48, 50.39], [3.3, 5.48, 48.64], [2.19, 0.76, 48.61], [1.07, 0.76, 46.99], [4.4, 5.48, 47.01], [3.3, 5.48, 45.39], [2.18, 0.76, 45.39], [1.08, 0.76, 43.78], [4.4, 5.48, 43.78], [3.3, 5.48, 42.17], [2.18, 0.76, 42.17], [1.08, 0.76, 40.56], [4.4, 5.48, 40.56], [3.3, 5.48, 38.95], [2.18, 0.76, 38.95], [1.08, 0.76, 37.34], [4.4, 5.48, 37.34], [3.3, 5.48, 35.73], [2.18, 0.76, 35.73], [1.07, 0.76, 34.12], [4.4, 5.48, 34.12], [3.31, 5.49, 32.5], [2.18, 0.76, 32.52], [1.09, 0.78, 30.92], [4.42, 5.5, 30.87], [3.18, 5.49, 29.41], [2.15, 0.8, 29.22]], "relaxed_positions_A": [[2.22, 3.19, 7.26], [4.45, 1.51, 7.46], [2.23, 0.06, 7.21], [0.0, 6.29, 9.52], [2.22, 4.7, 9.51], [4.45, 3.16, 9.5], [2.23, 3.15, 11.75], [4.45, 1.57, 11.75], [2.23, 0.0, 11.75], [0.0, 0.0, 13.98], [2.23, 4.72, 13.98], [0.0, 3.15, 13.98], [2.23, 3.15, 16.2], [0.0, 1.57, 16.2], [2.23, 0.0, 16.2], [0.0, 0.0, 18.43], [2.23, 4.72, 18.43], [0.0, 3.15, 18.43], [2.23, 3.15, 20.65], [0.0, 1.57, 20.65], [2.23, 0.0, 20.65], [0.02, 6.27, 22.88], [2.24, 4.7, 22.88], [4.46, 3.13, 22.86], [2.23, 3.1, 25.06], [4.46, 1.54, 25.1], [2.27, -0.05, 25.13], [0.14, 0.11, 27.42], [2.26, 4.64, 27.37], [4.44, 3.19, 27.24], [0.78, 3.97, 49.91], [4.28, 2.4, 50.39], [3.25, 2.4, 48.64], [2.15, 3.97, 48.61], [1.03, 3.97, 46.99], [4.35, 2.4, 47.01], [3.25, 2.4, 45.39], [2.13, 3.97, 45.39], [1.03, 3.97, 43.78], [4.36, 2.4, 43.78], [3.25, 2.4, 42.17], [2.13, 3.97, 42.17], [1.03, 3.97, 40.56], [4.36, 2.4, 40.56], [3.25, 2.4, 38.95], [2.13, 3.97, 38.95], [1.03, 3.97, 37.34], [4.36, 2.4, 37.34], [3.25, 2.4, 35.73], [2.13, 3.97, 35.73], [1.03, 3.97, 34.12], [4.36, 2.4, 34.12], [3.24, 2.39, 32.52], [2.13, 3.98, 32.51], [0.98, 3.96, 30.92], [4.36, 2.38, 30.92], [3.3, 2.41, 29.31], [2.17, 3.95, 29.42], [0.78, 0.82, 49.91], [4.28, 5.54, 50.39], [3.25, 5.54, 48.64], [2.15, 0.82, 48.61], [1.03, 0.82, 46.99], [4.35, 5.54, 47.01], [3.25, 5.54, 45.39], [2.13, 0.82, 45.39], [1.03, 0.82, 43.78], [4.36, 5.54, 43.78], [3.25, 5.54, 42.17], [2.13, 0.82, 42.17], [1.03, 0.82, 40.56], [4.36, 5.54, 40.56], [3.25, 5.54, 38.95], [2.13, 0.82, 38.95], [1.03, 0.82, 37.34], [4.36, 5.54, 37.34], [3.25, 5.54, 35.73], [2.13, 0.82, 35.73], [1.03, 0.82, 34.12], [4.36, 5.54, 34.11], [3.26, 5.55, 32.48], [2.13, 0.82, 32.52], [1.04, 0.84, 30.92], [4.37, 5.55, 30.83], [3.12, 5.55, 29.33], [2.1, 0.87, 29.26]], "largest_force_eV_per_A": 0.052}, "run_times": ["structure search with the learned potential PET-MAD and D3 (86 atoms): 206 s on 16 vCPUs (Intel Xeon).", "r²SCAN+rVV10 potentials and edges of a bulk crystal in our DFT code, 2 runs (2 to 3 atoms): 6 s each on 16 vCPUs (AMD EPYC, Intel Xeon).", "HSE06 band edges of a bulk crystal in our DFT code (3 atoms): 20 s on 16 vCPUs (AMD EPYC).", "HSE06 band edges of a bulk crystal in our DFT code (2 atoms): 7 s on 16 vCPUs (Intel Xeon).", "r²SCAN+rVV10 relaxation of a slab in our DFT code, 3 runs (30 to 86 atoms): 29 to 135 s each on 16 vCPUs (AMD EPYC).", "r²SCAN+rVV10 single point of a slab in our DFT code, 3 runs (30 to 86 atoms): 13 to 62 s each on 16 vCPUs (AMD EPYC)."]}